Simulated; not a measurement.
{"series": "Wet etching of SiH(SiH₃)₂–H by HO₂⁻, as an oxidant", "what_changes": "the number of explicit waters", "about": "These values are gathered from the members' own records, and the series may have further members that aren't given here. A pair of members is compared in the methods that have both. The methods disagree on it if two put it in opposite orders, each by more than any stated margin, and it's otherwise too close to tell if one is within that margin. Signs are counted likewise. A percentage is null where the mean size is within the margin. Agreement between methods doesn't show that they're right.", "quantities": [{"quantity": "the free-energy barrier at 25 °C, in kJ/mol, as the largest rise from the separate reactants, their complex or an intermediate", "methods_and_checks": ["Each cluster is a free molecule, whose name gives the bond that breaks after a dash, or as atoms 1 and 2 of its SMILES, and one step's rate isn't a film's etch rate. The functionals' values are def2-TZVPD single points by PySCF 2.15.1, in SMD water unless another continuum is named, on B3LYP-D4's structures, which a learned potential proposed, and with B3LYP-D4's vibrations. Any CCSD(T) is Psi4 1.11's DLPNO, with MP2's correction to the basis limit and ωB97M-V's solvation. The separate reactants are the cluster alone, and the etchant with its waters, each at 1 mol/L but for water, which is pure. Every method's barrier is along the path whose top is the lowest found by ωB97M-V, though it may start from a minimum beside that path, and every method's highest free energy is on that same path, which needn't be the lowest by the other methods. These calculations missed their check against measurements. ωB97M-V's barriers are 13 kJ/mol (17%) off on average for molecules in water, and order 49 of 53 clearly different pairs rightly, but its differences are about as far off as the measured ones are large. Against films' etch rates it's 27 kJ/mol (30%) off for Si, Ge and their compounds, and 44 (54%) too low for metals' oxides. It orders only 24 of 35 clear pairs of films rightly, and wrongly makes nitride faster than silica in dilute HF, and Ge slower than Si in H₂O₂.", {"for": ["no further water molecules", "1 further water molecule"], "about": "The continuum alone hydrates a small ion too weakly, so with few waters the separate reactants lie too high, by tens of kJ/mol where there are none, and the levels above them are too low. The barrier can still be much higher, with so little water to carry a proton or hydrate the group that leaves."}, "In our oxidations by peroxides, ωB97M-V is on average 14 kJ/mol (about 12% of the barrier) above CCSD(T) at 100 highest saddles whose O–O is over 1.7 Å, by up to 49, but on average level with it at 292 shorter ones. So a barrier with a long O–O is probably too high, and its choice between two mechanisms with unlike O–O lengths is unreliable.", "The products' complex is the lowest oxidised form that was found, which may lie further steps beyond the last saddle."], "members": [{"member": "no further water molecules", "note": "Oxidation in several steps.", "ωB97M-V": 64.0, "PBE0-D3(BJ)": 41.9, "r²SCAN-D4": 22.5, "LC-ωPBE-D3(BJ)": 78.5, "CCSD(T)": 42.4, "ωB97M-V in C-PCM": 65.2}, {"member": "1 further water molecule", "note": "Oxidation in several steps.", "ωB97M-V": 72.4, "PBE0-D3(BJ)": 55.4, "r²SCAN-D4": 24.2, "LC-ωPBE-D3(BJ)": 95.2, "CCSD(T)": 58.7, "ωB97M-V in C-PCM": 62.5}, {"member": "2 further water molecules", "note": "Oxidation in several steps.", "ωB97M-V": 87.5, "PBE0-D3(BJ)": 72.7, "r²SCAN-D4": 39.3, "LC-ωPBE-D3(BJ)": 112.2, "CCSD(T)": 73.9, "ωB97M-V in C-PCM": 77.4}, {"member": "3 further water molecules", "note": "Oxidation in several steps.", "ωB97M-V": 98.9, "PBE0-D3(BJ)": 82.1, "r²SCAN-D4": 50.6, "LC-ωPBE-D3(BJ)": 123.2, "CCSD(T)": 85.2, "ωB97M-V in C-PCM": 91.5}, {"member": "4 further water molecules", "note": "Oxidation in several steps.", "ωB97M-V": 102.3, "PBE0-D3(BJ)": 85.1, "r²SCAN-D4": 56.4, "LC-ωPBE-D3(BJ)": 126.7, "CCSD(T)": 93.6, "ωB97M-V in C-PCM": 91.9}, {"member": "6 further water molecules", "note": "Oxidation in several steps.", "ωB97M-V": 100.0, "PBE0-D3(BJ)": 83.8, "r²SCAN-D4": 54.8, "LC-ωPBE-D3(BJ)": 125.3, "ωB97M-V in C-PCM": 88.7}], "agreement": {"margin": 4.0, "all methods": {"on_each_member's_sign": {"agree": 6, "disagree": 0}, "on_each_pair's_order": {"agree": 11, "disagree": 0, "too_close_to_tell": 4}}, "PBE0-D3(BJ) against ωB97M-V": {"on_each_member's_sign": {"agree": 6, "disagree": 0}, "on_each_pair's_order": {"agree": 12, "disagree": 0, "too_close_to_tell": 3}, "mean_difference": -17.4, "mean_absolute_difference_as_percent_of_the_mean_size": 19.8, "mean_absolute_difference_in_changes_between_members_as_percent_of_their_mean_size": 13.9}, "r²SCAN-D4 against ωB97M-V": {"on_each_member's_sign": {"agree": 6, "disagree": 0}, "on_each_pair's_order": {"agree": 11, "disagree": 0, "too_close_to_tell": 4}, "mean_difference": -46.2, "mean_absolute_difference_as_percent_of_the_mean_size": 52.8, "mean_absolute_difference_in_changes_between_members_as_percent_of_their_mean_size": 15.9}, "LC-ωPBE-D3(BJ) against ωB97M-V": {"on_each_member's_sign": {"agree": 6, "disagree": 0}, "on_each_pair's_order": {"agree": 12, "disagree": 0, "too_close_to_tell": 3}, "mean_difference": 22.7, "mean_absolute_difference_as_percent_of_the_mean_size": 25.9, "mean_absolute_difference_in_changes_between_members_as_percent_of_their_mean_size": 20.9}, "ωB97M-V in C-PCM against ωB97M-V": {"on_each_member's_sign": {"agree": 6, "disagree": 0}, "on_each_pair's_order": {"agree": 11, "disagree": 0, "too_close_to_tell": 4}, "mean_difference": -7.98, "mean_absolute_difference_as_percent_of_the_mean_size": 9.6, "mean_absolute_difference_in_changes_between_members_as_percent_of_their_mean_size": 25.1}, "CCSD(T) against ωB97M-V": {"on_each_member's_sign": {"agree": 5, "disagree": 0}, "on_each_pair's_order": {"agree": 9, "disagree": 0, "too_close_to_tell": 1}, "mean_difference": -14.3, "mean_absolute_difference_as_percent_of_the_mean_size": 16.8, "mean_absolute_difference_in_changes_between_members_as_percent_of_their_mean_size": 25.1}}}, {"quantity": "the path's highest free energy above the separate reactants at 25 °C, in kJ/mol", "methods_and_checks": ["Each cluster is a free molecule, whose name gives the bond that breaks after a dash, or as atoms 1 and 2 of its SMILES, and one step's rate isn't a film's etch rate. The functionals' values are def2-TZVPD single points by PySCF 2.15.1, in SMD water unless another continuum is named, on B3LYP-D4's structures, which a learned potential proposed, and with B3LYP-D4's vibrations. Any CCSD(T) is Psi4 1.11's DLPNO, with MP2's correction to the basis limit and ωB97M-V's solvation. The separate reactants are the cluster alone, and the etchant with its waters, each at 1 mol/L but for water, which is pure. Every method's barrier is along the path whose top is the lowest found by ωB97M-V, though it may start from a minimum beside that path, and every method's highest free energy is on that same path, which needn't be the lowest by the other methods. These calculations missed their check against measurements. ωB97M-V's barriers are 13 kJ/mol (17%) off on average for molecules in water, and order 49 of 53 clearly different pairs rightly, but its differences are about as far off as the measured ones are large. Against films' etch rates it's 27 kJ/mol (30%) off for Si, Ge and their compounds, and 44 (54%) too low for metals' oxides. It orders only 24 of 35 clear pairs of films rightly, and wrongly makes nitride faster than silica in dilute HF, and Ge slower than Si in H₂O₂.", {"for": ["no further water molecules", "1 further water molecule"], "about": "The continuum alone hydrates a small ion too weakly, so with few waters the separate reactants lie too high, by tens of kJ/mol where there are none, and the levels above them are too low. The barrier can still be much higher, with so little water to carry a proton or hydrate the group that leaves."}, "In our oxidations by peroxides, ωB97M-V is on average 14 kJ/mol (about 12% of the barrier) above CCSD(T) at 100 highest saddles whose O–O is over 1.7 Å, by up to 49, but on average level with it at 292 shorter ones. So a barrier with a long O–O is probably too high, and its choice between two mechanisms with unlike O–O lengths is unreliable.", "The products' complex is the lowest oxidised form that was found, which may lie further steps beyond the last saddle."], "members": [{"member": "no further water molecules", "ωB97M-V": 55.8, "PBE0-D3(BJ)": 34.2, "r²SCAN-D4": 22.5, "LC-ωPBE-D3(BJ)": 78.5, "CCSD(T)": 38.8, "ωB97M-V in C-PCM": 30.8}, {"member": "1 further water molecule", "ωB97M-V": 72.4, "PBE0-D3(BJ)": 55.4, "r²SCAN-D4": 24.2, "LC-ωPBE-D3(BJ)": 95.2, "CCSD(T)": 58.7, "ωB97M-V in C-PCM": 56.3}, {"member": "2 further water molecules", "ωB97M-V": 87.5, "PBE0-D3(BJ)": 72.7, "r²SCAN-D4": 39.3, "LC-ωPBE-D3(BJ)": 112.2, "CCSD(T)": 73.9, "ωB97M-V in C-PCM": 77.4}, {"member": "3 further water molecules", "ωB97M-V": 98.9, "PBE0-D3(BJ)": 82.1, "r²SCAN-D4": 50.6, "LC-ωPBE-D3(BJ)": 123.2, "CCSD(T)": 85.2, "ωB97M-V in C-PCM": 91.5}, {"member": "4 further water molecules", "ωB97M-V": 102.3, "PBE0-D3(BJ)": 85.1, "r²SCAN-D4": 56.4, "LC-ωPBE-D3(BJ)": 126.7, "CCSD(T)": 93.6, "ωB97M-V in C-PCM": 91.9}, {"member": "6 further water molecules", "ωB97M-V": 100.0, "PBE0-D3(BJ)": 83.8, "r²SCAN-D4": 54.8, "LC-ωPBE-D3(BJ)": 125.3, "ωB97M-V in C-PCM": 88.7}], "agreement": {"margin": 4.0, "all methods": {"on_each_member's_sign": {"agree": 6, "disagree": 0}, "on_each_pair's_order": {"agree": 11, "disagree": 0, "too_close_to_tell": 4}}, "PBE0-D3(BJ) against ωB97M-V": {"on_each_member's_sign": {"agree": 6, "disagree": 0}, "on_each_pair's_order": {"agree": 12, "disagree": 0, "too_close_to_tell": 3}, "mean_difference": -17.3, "mean_absolute_difference_as_percent_of_the_mean_size": 20.0, "mean_absolute_difference_in_changes_between_members_as_percent_of_their_mean_size": 11.4}, "r²SCAN-D4 against ωB97M-V": {"on_each_member's_sign": {"agree": 6, "disagree": 0}, "on_each_pair's_order": {"agree": 11, "disagree": 0, "too_close_to_tell": 4}, "mean_difference": -44.9, "mean_absolute_difference_as_percent_of_the_mean_size": 52.1, "mean_absolute_difference_in_changes_between_members_as_percent_of_their_mean_size": 26.4}, "LC-ωPBE-D3(BJ) against ωB97M-V": {"on_each_member's_sign": {"agree": 6, "disagree": 0}, "on_each_pair's_order": {"agree": 12, "disagree": 0, "too_close_to_tell": 3}, "mean_difference": 24.0, "mean_absolute_difference_as_percent_of_the_mean_size": 27.9, "mean_absolute_difference_in_changes_between_members_as_percent_of_their_mean_size": 5.8}, "ωB97M-V in C-PCM against ωB97M-V": {"on_each_member's_sign": {"agree": 6, "disagree": 0}, "on_each_pair's_order": {"agree": 12, "disagree": 0, "too_close_to_tell": 3}, "mean_difference": -13.4, "mean_absolute_difference_as_percent_of_the_mean_size": 15.5, "mean_absolute_difference_in_changes_between_members_as_percent_of_their_mean_size": 32.7}, "CCSD(T) against ωB97M-V": {"on_each_member's_sign": {"agree": 5, "disagree": 0}, "on_each_pair's_order": {"agree": 9, "disagree": 0, "too_close_to_tell": 1}, "mean_difference": -13.3, "mean_absolute_difference_as_percent_of_the_mean_size": 16.0, "mean_absolute_difference_in_changes_between_members_as_percent_of_their_mean_size": 14.0}}}]}